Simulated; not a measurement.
{"step": "CH3CNHC* → CH3CNC* + H*", "face": "Ru(0001)", "method": "r²SCAN+rVV10 single points in two plane-wave PAW programs, our DFT code and VASP 6.6.1 (at 600 eV, mostly on its GW or hard potentials, with real-space projectors and from a rough start in RPBE), on a saddle and the minima on its two sides, as rev-vdW-DF2 made them from a learned potential's path. They share the slab of 64 atoms, the k-mesh and the smearing. Both values are without spin, so that they can be compared. rev-vdW-DF2 found no moment at the saddle, though r²SCAN may have a lower, magnetic state. The minima needn't be the lowest states of the reactants and products, and a star marks what is adsorbed. This tests the programs, and says nothing of the functional's own error.", "bonded": {"before": "C to 3 Ru; N to 1 Ru; C to 2 Ru", "top": "C to 3 Ru; N to 1 Ru; H to 1 Ru; C to 2 Ru", "after": "C to 3 Ru; N to 1 Ru; H to 3 Ru; C to 2 Ru"}, "top_above_the_minimum_before_it_eV": {"our DFT code": 1.093, "VASP": 1.09, "difference": "0.003 eV, 0.3% of their mean size"}, "top_above_the_minimum_after_it_eV": {"our DFT code": 0.882, "VASP": 0.88, "difference": "0.002 eV, 0.2% of their mean size"}, "run_times": ["r²SCAN+rVV10 single point on a slab in our DFT code, with a search for lower electronic states, 3 runs (72 atoms): 163 to 209 s each on 16 vCPUs (AMD EPYC)."]}